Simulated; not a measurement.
{"formula": "BiRh3O6", "space_group": "Cmmm", "property": "Bader charges", "method": {"name": "r²SCAN, with Bader's analysis of the density", "program": "our DFT code", "known_error": "In our tests on over 100 crystals, our DFT code's and VASP's mean charges of an element differed by 0.01 e in the median, and by about 0.3 e at most, in perchlorates, where our DFT code's match a calculation with all the electrons."}, "notes": ["Sites are numbered by element in the order of the structure's list, and are given only where an element's atoms differ by 0.05 e or more.", "A Bader charge is not an oxidation state: in a salt it's usually smaller, and in an alloy it also counts how the atoms share the space.", "Our own script averages the atoms' charges, and gives any maximum of the density on a bond between two like atoms of a non-metal or metalloid to those atoms.", "Electrons between the atoms, as in an electride, count as an atom's unless the density has a maximum there.", "The values leave out spin–orbit coupling."], "structure": {"cell": {"a": 7.198, "b": 10.195, "c": 3.208}, "sites": [["Bi", "2a", 0, 0, 0], ["Rh", "2b", 0.5, 0, 0], ["Rh", "4f", 0.25, 0.25, 0.5], ["O", "4j", 0, 0.1657, 0.5], ["O", "8p", 0.2025, 0.3699, 0]], "relaxed_in": "r²SCAN", "starting_structure": "a guess, made by putting other elements into another crystal's structure, and relaxing or resizing it with learned potentials"}, "values": {"mean_charges_e": {"Bi": 1.99, "Rh": 1.32, "O": -0.99}, "charges_of_unlike_sites_e": {"Rh1": 1.04, "Rh2": 1.46, "O1": -1.05, "O2": -0.96}, "mean_basin_volumes_Å3": {"Bi": 15.8, "Rh": 13.3, "O": 10.3}}, "ground_state": {"method": "r²SCAN", "program": "our DFT code", "energy_above_hull_meV_per_atom": 3, "magnetic_order": "none"}, "run_times": {"this_property": ["Our DFT code, r²SCAN single point with Bader charges (10 atoms, 768 k-points): 27 s on 4 vCPUs (AMD EPYC)."]}}